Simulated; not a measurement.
{"formula": "HfVAt6", "space_group": "P-31m", "property": "Bader charges", "method": {"name": "r²SCAN+rVV10, with Bader's analysis of the density", "program": "our DFT code", "known_error": "In our tests on over 100 crystals, our DFT code's and VASP's mean charges of an element differed by 0.01 e in the median, and by about 0.3 e at most, in perchlorates, where our DFT code's match a calculation with all the electrons."}, "notes": ["A Bader charge is not an oxidation state: in a salt it's usually smaller, and in an alloy it also counts how the atoms share the space.", "Our own script averages the atoms' charges, and gives any maximum of the density on a bond between two like atoms of a non-metal or metalloid to those atoms.", "The values leave out spin–orbit coupling.", "The remaining notes are on the crystal's structure and ground state.", "Nearly all the compounds of At from which the hull is built are copies of like elements' compounds, so a missing competing phase is likelier than usual.", "Spin–orbit coupling, left out unless a result names it, is strong in At. In our r²SCAN tests it raised four astatides' formation energies by 0.2 eV per At atom, lowered KAtF₄'s by as much, and narrowed the astatides' gaps by up to 0.9 eV.", "Without a U, the gap in r²SCAN+rVV10 of a compound with moments on an open d shell can be several times too narrow.", "With spin–orbit coupling a gap in r²SCAN+rVV10 is usually too narrow, so it needn't be nearer the real one than the gap without.", "r²SCAN+rVV10 can choose the wrong magnetic order, or give one to a crystal that really has none."], "caution": "The crystal's structure or ground state is in some doubt; see the notes after the results.", "structure": {"cell": {"a": 7.357, "c": 6.821}, "sites": [["Hf", "1a", 0, 0, 0], ["V", "1b", 0, 0, 0.5], ["At", "6k", 0.3238, 0, 0.2523]], "relaxed_in": "r²SCAN+rVV10", "starting_structure": "a guess, made by putting other elements into another crystal's structure, with its cell estimated from like compounds, by learned potentials and a fit to DFT's volumes"}, "values": {"mean_charges_e": {"Hf": 1.88, "V": 1.11, "At": -0.5}, "mean_basin_volumes_Å3": {"Hf": 15.0, "V": 13.4, "At": 48.5}}, "ground_state": {"method": "r²SCAN+rVV10", "program": "our DFT code", "energy_above_hull_meV_per_atom": 0, "magnetic_order": "antiferromagnetic"}, "notes_on_the_results": {"notes": ["The remaining notes are on the crystal's structure and ground state.", "The ground state's band edges weren't searched for again with spin–orbit coupling, so its gap with that may be too wide."]}, "run_times": {"this_property": ["Our DFT code, r²SCAN+rVV10 single point with Bader charges (16 atoms, 75 k-points, spin-polarised): 48 s on 16 vCPUs (Intel Xeon)."]}}